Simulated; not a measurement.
{"property": "segregation of a dopant, solute or vacancy to a planar fault", "host": "Mo", "host_structure": "bcc", "fault": "top of the slip by 1/2[1 -1 1] on (1 1 0)", "guest": "Ga on a site of Mo", "series": ["Guests on sites of Mo at the top of the slip by 1/2[1 -1 1] on (1 1 0) in bcc Mo"], "definition": "A segregation energy is that of the cell with the guest at a site, less that with it at the reference, 10.1 Å from the fault's middle. A negative one means that the fault binds the guest. The crystal has slipped by 0.50 of the vector, where its energy is highest, so a negative one lowers the barrier to slip.", "method": "r²SCAN, with plane waves and PAW, in a fixed periodic cell of 120 sites, in which the faults lie 22 Å apart and the guest 8.9 Å from its images. The learned potential PET-MAD, which knows no charge, relaxed 15 starts, with the guest or its neighbours pushed off each site. r²SCAN relaxed every atom, from each ideal site, keeping each start's symmetry, with each atomic plane's centre held sideways. The plane waves faded out smoothly about a cutoff of 450 eV, with Gaussian smearing of 0.2 eV, and energies are taken to zero width. It was relaxed on 4×3×1 k-points, and its energy is on 7×6×2 (generalised). The DFT code's search for lower electronic states ran on each final structure, on the coarser mesh, and included magnetic ones. PBEsol and RPBE repeated the main sites as single points on r²SCAN's structures, at 300 and 300 eV. The structures were scaled by 0.993 for PBEsol and 1.008 for RPBE, which brings the pure host to that functional's own volume. There is no spin–orbit coupling, and no vibration or temperature. Neighbours are listed out to 3.33 Å, or to 1.22 times the nearest one's distance if that is more.", "known_errors": "These segregation energies haven't been checked against measurements. Wider or longer cells, or denser k-meshes, moved the energies of ten substitutional solutes in nonmagnetic elemental metals by 0.005 eV (5%) on average, and at most by 0.02. Larger cells weren't tried in compounds. A search with three times the starts and no symmetry changed one of 13 cases drawn at random, none of them an interstitial, by over 0.01 eV. That was Ni in TiN, by 0.06, which can leave its site in several directions. A metal's expansion is an estimate, corrected by the finer mesh's stress and a guessed stiffness, and can differ by 0.05 Å from its relaxed structure's.", "segregation_energy_on_the_site_nearest_the_fault's_middle_eV": {"r2SCAN": -0.596, "PBEsol": -0.555, "RPBE": -0.534}, "agreement": "The methods agree on the sign. They span 0.062, or 11% of their mean size.", "sites": [{"height_ang": -1.21, "segregation_energy_eV": {"r2SCAN": -0.596, "PBEsol": -0.555, "RPBE": -0.534}, "r2SCAN": {"without_the_guest": {"neighbours_ang": "2 Mo at 2.723, 4 Mo at 2.729, 2 Mo at 2.787, 2 Mo at 3.145, 2 Mo at 3.151", "bader_charge_e": -0.01}, "neighbours_ang": "2 Mo at 2.712, 2 Mo at 2.735, 2 Mo at 2.750, 2 Mo at 2.780, 2 Mo at 3.069, 1 Mo at 3.108, 1 Mo at 3.114", "move_off_the_site_ang": 0.05, "bader_charge_e": -0.27, "segregation_on_the_coarser_mesh_eV": -0.633}}, {"height_ang": -3.44, "segregation_energy_eV": {"r2SCAN": 0.065, "PBEsol": 0.091, "RPBE": 0.082}, "r2SCAN": {"without_the_guest": {"neighbours_ang": "4 Mo at 2.723, 4 Mo at 2.729, 4 Mo at 3.146, 2 Mo at 3.151", "bader_charge_e": 0.0}, "neighbours_ang": "4 Mo at 2.756, 3 Mo at 2.766, 1 Mo at 2.769, 2 Mo at 3.075, 2 Mo at 3.106, 2 Mo at 3.125", "move_off_the_site_ang": 0.0, "bader_charge_e": -0.23, "segregation_on_the_coarser_mesh_eV": 0.03}}, {"height_ang": -5.66, "segregation_energy_eV": {"r2SCAN": 0.031}, "r2SCAN": {"without_the_guest": {"neighbours_ang": "2 Mo at 2.723, 6 Mo at 2.729, 2 Mo at 3.146, 4 Mo at 3.152", "bader_charge_e": 0.0}, "neighbours_ang": "7 Mo at 2.760, 1 Mo at 2.763, 2 Mo at 3.101, 2 Mo at 3.107, 2 Mo at 3.122", "move_off_the_site_ang": 0.0, "bader_charge_e": -0.21, "segregation_on_the_coarser_mesh_eV": 0.015}}, {"height_ang": -7.89, "segregation_energy_eV": {"r2SCAN": -0.01}, "r2SCAN": {"without_the_guest": {"neighbours_ang": "8 Mo at 2.729, 6 Mo at 3.151", "bader_charge_e": 0.0}, "neighbours_ang": "6 Mo at 2.760, 2 Mo at 2.764, 3 Mo at 3.108, 1 Mo at 3.111, 2 Mo at 3.122", "move_off_the_site_ang": 0.0, "bader_charge_e": -0.21, "segregation_on_the_coarser_mesh_eV": -0.021}}, {"height_ang": -10.11, "role": "the reference", "stands_at_eV": 0.0, "r2SCAN": {"without_the_guest": {"neighbours_ang": "8 Mo at 2.729, 6 Mo at 3.151", "bader_charge_e": 0.0}, "neighbours_ang": "6 Mo at 2.760, 2 Mo at 2.763, 3 Mo at 3.108, 1 Mo at 3.111, 2 Mo at 3.122", "move_off_the_site_ang": 0.0, "bader_charge_e": -0.22}}], "change_in_the_fault's_energy_for_each_percent_of_those_sites_mJ_per_m2": {"about": "It's an estimate for dilute guests spread at random, with no segregation. One part sums the energies on the 6 atomic planes of Mo nearest the fault, and is uncertain by about 1.4, from the reference alone. The other is from the fault's own stress, as each per cent changes the lattice by −0.027%, taken as alike along all axes.", "r2SCAN": -23.3, "its_parts": {"from_the_sites": -22.8, "from_the_lattice": -0.6}}, "relaxation_volume_at_the_reference_from_the_cell's_pressure_r2SCAN_ang3": -1.3, "clean_fault_r2SCAN": {"energy_mJ_per_m2": 1555, "expansion_along_the_normal_ang": 0.18, "volume_for_each_site_ang3": 15.77}, "perfect_crystal_r2SCAN": {"space_group": "Im-3m (229)", "unstrained_cell_to_which_the_indices_refer": {"a_ang": 3.151, "b_ang": 3.151, "c_ang": 3.151, "alpha": 90.0, "beta": 90.0, "gamma": 90.0}, "bulk_modulus_at_fixed_shape_and_sites_GPa": 272}, "structures_r2SCAN": {"about": "The atoms are those nearest the guest, in Å from it, with z along the fault's normal.", "cell_ang": [[7.277, -5.145, 0.0], [1.819, 10.291, 0.0], [0.455, -1.286, 22.457]], "at_a_height_of_-1.21_ang": ["Ga 0.000 0.000 0.000", "Mo 0.913 1.305 -2.192", "Mo -0.919 -1.310 -2.192", "Mo 2.732 -0.006 0.072", "Mo -2.735 -0.001 0.076", "Mo 1.343 -0.035 2.397", "Mo -1.351 0.037 2.397", "Mo -0.932 2.616 0.051", "Mo 0.927 -2.621 0.051", "Mo -1.795 1.265 -2.144", "Mo 1.792 -1.268 -2.145", "Mo 1.785 2.545 0.046", "Mo -1.792 -2.547 0.046", "Mo 0.471 2.616 2.502", "Mo -0.477 -2.617 2.501", "Mo 2.270 -2.559 2.468", "Mo -2.276 2.559 2.469", "Mo -0.002 -0.002 -4.402", "Mo 3.642 1.283 -2.169", "Mo -0.011 3.865 -2.170", "Mo 0.006 -3.868 -2.169", "Mo -3.649 -1.285 -2.169", "Mo 3.637 -2.573 0.031", "Mo 3.181 2.565 2.472", "Mo 4.087 0.013 2.482", "Mo -3.183 -2.574 2.474", "Mo -0.456 1.277 4.676", "Mo 0.450 -1.280 4.678"], "at_the_reference": ["Ga 0.000 0.000 0.000", "Mo 0.919 1.301 -2.251", "Mo 2.760 -0.004 0.002", "Mo -0.925 2.601 0.005", "Mo 0.920 1.301 2.255", "Mo 0.922 -2.603 0.003", "Mo -0.923 -1.305 -2.251", "Mo -2.763 0.001 0.003", "Mo -0.923 -1.302 2.256", "Mo -1.794 1.268 -2.195", "Mo 1.794 -1.271 -2.196", "Mo 1.792 -1.271 2.202", "Mo -1.794 1.269 2.202", "Mo 1.801 2.548 0.004", "Mo -1.802 -2.551 0.004", "Mo -0.001 -0.002 -4.456", "Mo 3.637 -2.574 0.004", "Mo -0.006 3.865 -2.223", "Mo 3.645 1.284 -2.224", "Mo -3.647 -1.285 -2.224", "Mo 0.005 -3.867 -2.224", "Mo 3.646 1.282 2.230", "Mo -0.007 3.866 2.229", "Mo 0.005 -3.868 2.229", "Mo -3.648 -1.285 2.230", "Mo -0.002 -0.001 4.466"]}, "run_times": ["r²SCAN relaxation of the perfect crystal, in the DFT code (1 atoms): 13 s on 8 vCPUs (AMD EPYC).", "r²SCAN single points of the perfect crystal, in the DFT code (10 atoms): 82 s on 8 vCPUs (AMD EPYC).", "r²SCAN relaxations and single points along a slip, in the DFT code (10 atoms): 1,217 s on 16 vCPUs (AMD EPYC).", "a search of a guest's sites and forms on the learned potential PET-MAD (120 atoms): 31 s on 16 vCPUs (AMD EPYC).", "r²SCAN runs of the wide cell without a guest, in the DFT code, 2 runs (120 atoms): 406 to 1,211 s each on 16 vCPUs (AMD EPYC).", "r²SCAN relaxation and single point of a guest at one site, in the DFT code, 5 runs (120 atoms): 2,059 to 2,850 s each on 16 vCPUs (AMD EPYC, Intel Xeon).", "PBEsol search for the perfect crystal's volume, in the DFT code (1 atoms): 5 s on 8 vCPUs (AMD EPYC).", "PBEsol single points on r²SCAN's structures, in the DFT code, 3 runs (120 atoms): 596 to 735 s each on 16 vCPUs (AMD EPYC, Intel Xeon).", "RPBE search for the perfect crystal's volume, in the DFT code (1 atoms): 6 s on 8 vCPUs (AMD EPYC).", "RPBE single points on r²SCAN's structures, in the DFT code, 3 runs (120 atoms): 647 to 766 s each on 16 vCPUs (AMD EPYC, Intel Xeon)."]}